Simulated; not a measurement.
{"series": "Wet etching by OH⁻, with 6 further water molecules: Si–H, with H or SiH₃ on the centre", "what_changes": "the number of SiH₃ groups on the centre", "about": "These values are gathered from the members' own records, and the series may have further members that aren't given here. A pair of members is compared in the methods that have both. The methods disagree on it if two put it in opposite orders, each by more than any stated margin, and it's otherwise too close to tell if one is within that margin. Signs are counted likewise. A percentage is null where the mean size is within the margin. Agreement between methods doesn't show that they're right.", "quantities": [{"quantity": "the free-energy barrier at 25 °C, in kJ/mol, as the largest rise from the separate reactants, their complex or an intermediate", "methods_and_checks": ["Each cluster is a free molecule, whose name gives the bond that breaks after a dash, or as atoms 1 and 2 of its SMILES, and one step's rate isn't a film's etch rate. The functionals' values are def2-TZVPD single points by PySCF 2.15.1, in SMD water unless another continuum is named, on B3LYP-D4's structures, which a learned potential proposed, and with B3LYP-D4's vibrations. Any CCSD(T) is Psi4 1.11's DLPNO, with MP2's correction to the basis limit and ωB97M-V's solvation. The separate reactants are the cluster alone, and the etchant with its waters, each at 1 mol/L but for water, which is pure. Every method's barrier is along the path whose top is the lowest found by ωB97M-V, though it may start from a minimum beside that path, and every method's highest free energy is on that same path, which needn't be the lowest by the other methods. These calculations missed their check against measurements. ωB97M-V's barriers are 13 kJ/mol (17%) off on average for molecules in water, and order 49 of 53 clearly different pairs rightly, but its differences are about as far off as the measured ones are large. Against films' etch rates it's 27 kJ/mol (30%) off for Si, Ge and their compounds, and 44 (54%) too low for metals' oxides. It orders only 24 of 35 clear pairs of films rightly, and wrongly makes nitride faster than silica in dilute HF, and Ge slower than Si in H₂O₂.", "Water's own path also runs in such a bath, so a barrier above water's doesn't mean that this etchant slows the step."], "members": [{"member": "SiH(SiH₃)₂–H", "note": "Associative.", "ωB97M-V": 76.2, "PBE0-D3(BJ)": 68.6, "r²SCAN-D4": 64.1, "LC-ωPBE-D3(BJ)": 78.6, "ωB97M-V in C-PCM": 74.6}, {"member": "Si(SiH₃)₃–H", "note": "Associative.", "ωB97M-V": 85.8, "PBE0-D3(BJ)": 83.0, "r²SCAN-D4": 76.7, "LC-ωPBE-D3(BJ)": 95.8, "ωB97M-V in C-PCM": 79.1}], "agreement": {"margin": 4.0, "all methods": {"on_each_member's_sign": {"agree": 2, "disagree": 0}, "on_each_pair's_order": {"agree": 1, "disagree": 0}}, "PBE0-D3(BJ) against ωB97M-V": {"on_each_member's_sign": {"agree": 2, "disagree": 0}, "on_each_pair's_order": {"agree": 1, "disagree": 0}, "mean_difference": -5.2, "mean_absolute_difference_as_percent_of_the_mean_size": 6.4, "mean_absolute_difference_in_changes_between_members_as_percent_of_their_mean_size": 50.0}, "r²SCAN-D4 against ωB97M-V": {"on_each_member's_sign": {"agree": 2, "disagree": 0}, "on_each_pair's_order": {"agree": 1, "disagree": 0}, "mean_difference": -10.6, "mean_absolute_difference_as_percent_of_the_mean_size": 13.1, "mean_absolute_difference_in_changes_between_members_as_percent_of_their_mean_size": 31.3}, "LC-ωPBE-D3(BJ) against ωB97M-V": {"on_each_member's_sign": {"agree": 2, "disagree": 0}, "on_each_pair's_order": {"agree": 1, "disagree": 0}, "mean_difference": 6.2, "mean_absolute_difference_as_percent_of_the_mean_size": 7.7, "mean_absolute_difference_in_changes_between_members_as_percent_of_their_mean_size": 79.2}, "ωB97M-V in C-PCM against ωB97M-V": {"on_each_member's_sign": {"agree": 2, "disagree": 0}, "on_each_pair's_order": {"agree": 1, "disagree": 0}, "mean_difference": -4.15, "mean_absolute_difference_as_percent_of_the_mean_size": 5.1, "mean_absolute_difference_in_changes_between_members_as_percent_of_their_mean_size": 53.1}}}, {"quantity": "the path's highest free energy above the separate reactants at 25 °C, in kJ/mol", "methods_and_checks": ["Each cluster is a free molecule, whose name gives the bond that breaks after a dash, or as atoms 1 and 2 of its SMILES, and one step's rate isn't a film's etch rate. The functionals' values are def2-TZVPD single points by PySCF 2.15.1, in SMD water unless another continuum is named, on B3LYP-D4's structures, which a learned potential proposed, and with B3LYP-D4's vibrations. Any CCSD(T) is Psi4 1.11's DLPNO, with MP2's correction to the basis limit and ωB97M-V's solvation. The separate reactants are the cluster alone, and the etchant with its waters, each at 1 mol/L but for water, which is pure. Every method's barrier is along the path whose top is the lowest found by ωB97M-V, though it may start from a minimum beside that path, and every method's highest free energy is on that same path, which needn't be the lowest by the other methods. These calculations missed their check against measurements. ωB97M-V's barriers are 13 kJ/mol (17%) off on average for molecules in water, and order 49 of 53 clearly different pairs rightly, but its differences are about as far off as the measured ones are large. Against films' etch rates it's 27 kJ/mol (30%) off for Si, Ge and their compounds, and 44 (54%) too low for metals' oxides. It orders only 24 of 35 clear pairs of films rightly, and wrongly makes nitride faster than silica in dilute HF, and Ge slower than Si in H₂O₂.", "Water's own path also runs in such a bath, so a barrier above water's doesn't mean that this etchant slows the step."], "members": [{"member": "SiH(SiH₃)₂–H", "ωB97M-V": 76.2, "PBE0-D3(BJ)": 68.6, "r²SCAN-D4": 64.1, "LC-ωPBE-D3(BJ)": 78.6, "ωB97M-V in C-PCM": 74.6}, {"member": "Si(SiH₃)₃–H", "ωB97M-V": 85.8, "PBE0-D3(BJ)": 83.0, "r²SCAN-D4": 76.7, "LC-ωPBE-D3(BJ)": 95.8, "ωB97M-V in C-PCM": 79.1}], "agreement": {"margin": 4.0, "all methods": {"on_each_member's_sign": {"agree": 2, "disagree": 0}, "on_each_pair's_order": {"agree": 1, "disagree": 0}}, "PBE0-D3(BJ) against ωB97M-V": {"on_each_member's_sign": {"agree": 2, "disagree": 0}, "on_each_pair's_order": {"agree": 1, "disagree": 0}, "mean_difference": -5.2, "mean_absolute_difference_as_percent_of_the_mean_size": 6.4, "mean_absolute_difference_in_changes_between_members_as_percent_of_their_mean_size": 50.0}, "r²SCAN-D4 against ωB97M-V": {"on_each_member's_sign": {"agree": 2, "disagree": 0}, "on_each_pair's_order": {"agree": 1, "disagree": 0}, "mean_difference": -10.6, "mean_absolute_difference_as_percent_of_the_mean_size": 13.1, "mean_absolute_difference_in_changes_between_members_as_percent_of_their_mean_size": 31.3}, "LC-ωPBE-D3(BJ) against ωB97M-V": {"on_each_member's_sign": {"agree": 2, "disagree": 0}, "on_each_pair's_order": {"agree": 1, "disagree": 0}, "mean_difference": 6.2, "mean_absolute_difference_as_percent_of_the_mean_size": 7.7, "mean_absolute_difference_in_changes_between_members_as_percent_of_their_mean_size": 79.2}, "ωB97M-V in C-PCM against ωB97M-V": {"on_each_member's_sign": {"agree": 2, "disagree": 0}, "on_each_pair's_order": {"agree": 1, "disagree": 0}, "mean_difference": -4.15, "mean_absolute_difference_as_percent_of_the_mean_size": 5.1, "mean_absolute_difference_in_changes_between_members_as_percent_of_their_mean_size": 53.1}}}]}